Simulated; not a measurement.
{"formula": "LaRhCu4", "space_group": "Cmmm", "property": "plasma frequency and Fermi velocity", "method": {"name": "r²SCAN", "program": "The DFT code and BoltzTraP2 26.3.1", "known_error": "In our tests on 28 metals, its plasma frequencies missed the measured ones by 13% in the median and were mostly too high, most of all in the magnets Fe and FeSn, at 1.7 and 2.6 times the measured."}, "notes": ["BoltzTraP2 interpolated the bands from 348 irreducible k-points. The sums over the Fermi surface are at 300 K, without spin–orbit coupling. The plasma frequency is Drude's, unscreened. All electrons are taken to have one mean free path λ, which isn't calculated. Correlations that make electrons heavier are left out."], "values": {"plasma_frequency_eV": 4.35, "rms_fermi_velocity_1e5_m_per_s": 6.09, "resistivity_times_mean_free_path_1e-16_ohm_m2": 16.6, "lowest_plasma_frequency_eV": 3.06, "highest_plasma_frequency_eV": 5.64, "resistivity_times_mean_free_path_along_best_axis_1e-16_ohm_m2": 10.1, "resistivity_times_mean_free_path_along_worst_axis_1e-16_ohm_m2": 29.6}, "structure": {"cell": {"a": 4.942, "b": 9.417, "c": 4.025}, "sites": [["La", "2a", 0, 0, 0], ["Rh", "2c", 0.5, 0, 0.5], ["Cu", "4f", 0.25, 0.25, 0.5], ["Cu", "4i", 0, 0.3233, 0]], "relaxed_in": "r²SCAN", "starting_structure": "a guess, made by putting other elements into another crystal's structure, and relaxing or resizing it with learned potentials"}, "ground_state": {"method": "r²SCAN", "program": "dft", "energy_above_hull_meV_per_atom": 0, "magnetic_order": "none"}, "notes_on_the_results": {"notes": ["The plasma frequency is 5.64 eV along c, 3.96 along a and 3.06 along b, with a root mean square of 4.35. On their own k-mesh, these sums have 0.30 states per eV and atom at the Fermi level.", "The resistivity times λ is 10.1 × 10⁻¹⁶ Ω m² along c, 20.6 along a and 29.6 along b, with a harmonic mean of 16.6."]}, "run_times": {"this_property": ["r²SCAN single point with band energies, 2 runs (6 atoms, 504 k-points): 19 s (bands at 140 k-points) and 31 s (bands at 320 k-points) on 4 vCPUs (AMD EPYC).", "r²SCAN single point with band energies (6 atoms, 504 k-points, bands at 348 k-points): 12 s on 16 vCPUs (AMD EPYC).", "BoltzTraP2, band interpolation and Boltzmann transport, 2 runs (6 atoms, 5 bands): 6 s (140 irreducible k-points) and 6 s (348 irreducible k-points) on 4 vCPUs (AMD EPYC).", "Together these used 7.3 vCPU-minutes."]}}